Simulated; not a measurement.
{"property": "local vibrational modes of a defect", "host": "wurtzite AlN", "formula": "AlN", "defect": "an interstitial C", "symbol": "C_i", "charge": "+1", "space_group_of_the_host": "P6_3mc", "series": ["Local modes of an interstitial atom in wurtzite AlN", "Local modes of C_i in wurtzite AlN, by charge", "Local modes of C_i(+1) across hosts"], "method": "Every value is calculated by DFT, and not measured, in the plane-wave PAW program VASP 6.6.1, and is in the meta-GGA r²SCAN unless it's under another method's name. The cell has 72 sites, on the lattice of r²SCAN in our DFT code, with one mean-value k-point, a cutoff of 500 eV and the PAW files Al, C_GW_new and N_GW_new. Its charge has a uniform background, and its forces no correction for that. Each run began with a rough one in PBEsol, from neutral atoms, whose mismatch in charge can set off a BRMIX warning there. The form and spin that it starts from were the lowest at this charge in HSE06, in a search of many sites, shapes and spins in our DFT code, in which this charge is stable for some Fermi levels. That leaves out states whose carrier spreads into the host's bands. Such a search misses a lower form in about 4% of cases. r²SCAN relaxed that start, and moved the light atom (C#1) by ±0.02 Å along three axes. The other force constants began as the perfect supercell's in r²SCAN, with guessed springs for new bonds. Those that a local mode needs were then calculated, by further moves along it, until at least 95% of it lay along calculated moves. That analysis is by our own code. To compare methods, the screened hybrid HSE06 and the GGAs PBEsol and RPBE were each set to relax the defect in that cell, and to move it there along the highest of those modes, up to three (only the highest of a degenerate set), allowing for a small change in their shape. All keep that one lattice. Each method's own would change its values. There is no dispersion term, spin–orbit coupling, temperature or zero-point expansion of the lattice.", "lab_check": "For modes of heavier atoms, r²SCAN passed a check against 45 measured lines in semiconductors, with none in an oxide. It found no mode for one. Its harmonic values of the rest were 2.0% off on average and 9% at worst, and its changes between defects in one host were 8% off, with the right sign in 269 of the 270 that were over 3%. HSE06 was about 2% off, and PBEsol and RPBE 3 to 4% too low. Over both H and heavier atoms, 45 isotope shifts were 4.6% off. Most of the measured lines were read in abstracts, reviews and tables, and no mode in a gap of the host's bands was among them.", "known_error": "In 95 defects in oxides, nitrides and other crystals with wide gaps, a cell of about twice this size changed local modes by 0.5% on average and 2.6% at most, but for one that relaxed otherwise. A 2×2×2 k-mesh changed those of about 120 defects by 0.2% on average and 3% at most. Harder PAW files at 950 eV changed 115 defects' modes by 0.5% on average and 7% at most. Moving every atom changed three defects' by at most 0.2%. A mode near a band's edge can count as local in one cell and not in another, and one can be missed if it's weakly localised, above all in a gap, or if it lies mostly on a displaced neighbour. Under 1,000 cm⁻¹ HSE06's values, which come from its forces, are now and then rough. ", "definitions": "A local mode here lies outside the perfect crystal's phonon bands (over 1% above their top, or in a gap and 2.5% clear of them), and has at least 30% of its kinetic energy on the light atoms and their neighbours. The defect's other atoms may have modes of their own, which are given apart, and only where they were calculated and lie over 2% above the bands. The point group is that of the atoms within about 3 Å of the defect, to 0.05 Å. Modes that it makes degenerate are given as one, at their mean, since the cell's shape and its k-points can split them, and can lower the point group too. Wavenumbers are harmonic unless they're called anharmonic, and are for each element's commonest isotope. Whether a mode shows in infrared absorption or Raman scattering isn't calculated. A light atom's force constants and own wavenumbers are with every other atom held, along its three principal axes, and aren't lines of a spectrum. Its quartiles are those of the wavenumbers among which its kinetic energy along that axis is shared once all atoms move. Inside the host's bands these are rough, since they rest mostly on the perfect crystal's force constants, and are no sharp lines. A small v is a vacancy.", "structure_in_r²SCAN": {"shape": "One C lies 0.58 Å from a 4-fold site of N, with 1 N at 1.24 Å and 2 Al at 1.95 Å. Of the host's other atoms, these have drawn apart: Al–N from 1.89 to 2.68 Å and Al–N from 1.89 to 2.67 Å.", "point_group": "Cs", "atoms_Å": {"C#1": "0.000 0.000 0.000", "N#2": "-0.842 -0.503 -0.759", "Al#3": "-0.377 1.863 0.419", "Al#4": "1.436 -1.250 0.415"}, "largest_force_left_eV/Å": 0.006}, "electrons_in_r²SCAN": {"net_spin_μB": 1, "moments_in_the_atoms'_spheres_μB": {"C#1": 0.18, "N#2": 0.34}, "least_gap_within_one_spin_at_the_k_point_eV": 1.16, "energies_of_other_net_spins_above_it_unrelaxed_eV": {"3 μB": 3.18}}, "top_of_the_host's_phonon_bands_in_r²SCAN": "898 cm⁻¹, from the force constants of a perfect cell of 160 sites. Those lack the long-range field of the longest longitudinal optical waves, which may lie higher, or in a gap. Without that field a gap among the optical bands can also close, and a mode in it then isn't listed.", "local_modes": [{"r²SCAN_wavenumber_cm⁻¹": 1756, "degeneracy": 1, "lies": "96% above the host's phonon bands", "motion": "It mainly stretches N#2–C#1.", "shares_of_its_kinetic_energy": {"C#1": 0.52, "N#2": 0.48}, "moves_for_a_longest_of_1": {"C#1": "0.68 0.41 0.61", "N#2": "-0.59 -0.36 -0.56"}, "changes_of_bonds_with_those_moves": {"C#1–N#2": 1.89, "C#1–Al#3": -0.4, "C#1–Al#4": -0.38}, "direction_of_C#1's_move": "52° from the c axis", "isotopes_in_r²SCAN": [{"change": "¹³C in place of ¹²C at C#1", "wavenumber_cm⁻¹": 1721, "shift_cm⁻¹": -35.5}, {"change": "¹⁵N in place of ¹⁴N at N#2", "wavenumber_cm⁻¹": 1728, "shift_cm⁻¹": -28.1}], "by_method_cm⁻¹": {"r²SCAN": 1756, "HSE06": 1820, "PBEsol": 1721, "RPBE": 1713}, "methods'_range_as_%_of_their_mean": 6.1}], "light_atoms_in_r²SCAN": [{"atom": "C#1", "neighbours_Å": {"N#2": 1.24, "Al#3": 1.947, "Al#4": 1.948}, "principal_axes": [{"axis": "-0.67 -0.41 -0.62", "force_constant_eV/Å²": 74.2, "own_wavenumber_cm⁻¹": 1297, "quartiles_cm⁻¹": [350, 1760, 1760]}, {"axis": "0.51 -0.86 0.01", "force_constant_eV/Å²": 20.2, "own_wavenumber_cm⁻¹": 677, "quartiles_cm⁻¹": [450, 770, 770]}, {"axis": "-0.53 -0.31 0.79", "force_constant_eV/Å²": 7.31, "own_wavenumber_cm⁻¹": 407, "quartiles_cm⁻¹": [360, 400, 430]}]}], "bonds_by_method_Å": {"C#1–N#2": {"r²SCAN": 1.24, "HSE06": 1.232, "PBEsol": 1.247, "RPBE": 1.25}}, "host_crystal": {"primitive_cell_Å": ["3.1071 0.0000 0.0000", "-1.5536 2.6908 0.0000", "0.0000 0.0000 4.9789"], "supercell_matrices": {"72 sites": [[-3, -1, -1], [3, 1, -1], [0, -3, 1]]}}, "run_times": ["r²SCAN relaxation, force constants and local modes, in VASP, in the small cell (73 atoms): 1,216 s on 16 vCPUs (AMD EPYC).", "HSE06 relaxation and displacements, in VASP, in the small cell (73 atoms): 1,047 s on 32 vCPUs (Intel Xeon).", "PBEsol relaxation and displacements, in VASP, in the small cell (73 atoms): 260 s on 16 vCPUs (AMD EPYC).", "RPBE relaxation and displacements, in VASP, in the small cell (73 atoms): 508 s on 16 vCPUs (AMD EPYC).", "r²SCAN single point at another spin, in VASP, in the small cell (73 atoms): 61 s on 16 vCPUs (AMD EPYC)."]}